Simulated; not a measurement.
{"formula": "Ta6InSb", "space_group": "Pm-3", "property": "orbital make-up of the electronic states", "method": {"name": "r²SCAN, with Löwdin's projections of the states", "program": "our DFT code", "known_error": "In our tests on 61 crystals, our DFT code and VASP agreed within 0.05 eV on a centre and 1 point on a share nine times in ten, but another choice of orbitals often changes a share by 10 to 60% of itself, and typically moves a centre by 0.1 eV, or by 0.3 for an early metal's d and 0.7 for a metal's p."}, "notes": ["Our DFT code projects the states on free atoms' orbitals, made orthogonal by Löwdin's method, and our own script averages over energy, so counts and shares are approximate.", "A shell's centre is the mean energy of the middle 80% of its filled states, over all its element's atoms, and its marks are the means around their 10% and 90% points. Its count includes its share of the bonds, so a formally empty shell has one too.", "Energies are from the Fermi level, and states are counted down to −17 eV. A shell may have gaps between its marks, so its centre is a mean and needn't be a level. Weight in a distant band can pull a mark far out, and the centre too.", "Densities of states are of both spins, and are converged to about 5%, except beside narrow peaks and in dips. Those at the Fermi level are averaged over about 0.1 eV, so beside a steep edge they take in its tail.", "The rest of the states lies in shells that aren't named, such as most elements' outer s, or in no orbital, as between the atoms. Most metals' empty p shells aren't projected on, so their neighbours' counts and shares take in part of that weight.", "These states are calculated without spin–orbit coupling, which would split In 5p, Sb 5p and Ta 5d."], "structure": {"cell": {"a": 5.288}, "sites": [["Ta", "6f", 0.2516, 0, 0.5], ["In", "1a", 0, 0, 0], ["Sb", "1b", 0.5, 0.5, 0.5]], "relaxed_in": "r²SCAN", "starting_structure": "a guess, made by putting other elements into a structure that a learned potential had relaxed, and scaling its cell"}, "values": {"filled_shells": {"Ta 5d": {"electrons_per_atom": 4.1, "centre_eV": -1.88, "lower_mark_eV": -4.7, "upper_mark_eV": -0.3}, "In 5s": {"electrons_per_atom": 1.0, "centre_eV": -6.87, "lower_mark_eV": -7.9, "upper_mark_eV": -3.8}, "In 5p": {"electrons_per_atom": 2.6, "centre_eV": -2.89, "lower_mark_eV": -5.7, "upper_mark_eV": -0.7}, "Sb 5s": {"electrons_per_atom": 1.4, "centre_eV": -10.88, "lower_mark_eV": -11.4, "upper_mark_eV": -6.7}, "Sb 5p": {"electrons_per_atom": 3.4, "centre_eV": -4.5, "lower_mark_eV": -6.1, "upper_mark_eV": -1.7}}, "states_at_the_fermi_level_per_eV_per_atom": 1.24, "mean_states_per_eV_per_atom_in_ranges_from_the_fermi_level": {"−1.5 to 0 eV": 0.99, "−0.3 to 0 eV": 1.37, "0 to 0.3 eV": 0.66, "0 to 1.5 eV": 0.41}, "shares_at_the_fermi_level_percent": {"Ta 5d": 85, "In 5p": 3, "Sb 5p": 2, "the rest": 10}, "states_at_the_fermi_level_per_eV_per_atom_of_its_element": {"Ta 5d": 1.4, "In 5s": 0.025, "In 5p": 0.33, "Sb 5s": 0.021, "Sb 5p": 0.16}}, "ground_state": {"method": "r²SCAN", "program": "our DFT code", "energy_above_hull_meV_per_atom": 66, "magnetic_order": "none"}, "notes_on_the_results": {"notes": ["Within 1.5 eV of the Fermi level the density of states, per eV and atom and averaged over about 0.1 eV, is highest (1.42) at −0.10 eV. It stays above half of that from −0.83 to +0.13 eV. Within 1.5 eV of the Fermi level it is lowest (0.22) at +0.55 eV."]}, "run_times": {"this_property": ["Our DFT code, r²SCAN single point with density of states (8 atoms, 7×7×7 k-mesh, 13×13×13 k-mesh for the density of states): 27 s on 4 vCPUs (AMD EPYC)."]}}